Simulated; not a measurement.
{"formula": "KOsF8", "space_group": "P4/nmm", "property": "orbital make-up of the electronic states", "method": {"name": "r²SCAN, with Löwdin's projections of the states", "program": "our DFT code", "known_error": "In our tests on 61 crystals, our DFT code and VASP agreed within 0.05 eV on a centre and 1 point on a share nine times in ten, but another choice of orbitals often changes a share by 10 to 60% of itself, and typically moves a centre by 0.1 eV, or by 0.3 for an early metal's d and 0.7 for a metal's p."}, "notes": ["Our DFT code projects the states on free atoms' orbitals, made orthogonal by Löwdin's method, and our own script averages over energy, so counts and shares are approximate.", "A shell's centre is the mean energy of the middle 80% of its filled states, over all its element's atoms, and its marks are the means around their 10% and 90% points. Its count includes its share of the bonds, so a formally empty shell has one too.", "What a shell has below the lowest energy that is counted, as in the 2s bands of N, O and F, is left out, so its count can be short.", "Energies are from the valence-band top, and states are counted down to −12 eV, or −17 for K 3p. A shell may have gaps between its marks, so its centre is a mean and needn't be a level. Weight in a distant band can pull a mark far out, and the centre too.", "The shares of the highest filled and the lowest empty state are means over any states that are degenerate with them. Those within 0.3 eV can differ, since a flatter band nearby can outweigh that state.", "The rest of the states lies in shells that aren't named, such as most elements' outer s, or in no orbital, as between the atoms. Most metals' empty p shells aren't projected on, so their neighbours' counts and shares take in part of that weight.", "These states are calculated without spin–orbit coupling, which would split Os 5d.", "The remaining notes are on the crystal's structure and ground state.", "The magnetic orders were compared without spin–orbit coupling, which is strong on Os, and can change which is lowest.", "r²SCAN can choose the wrong magnetic order, or give one to a crystal that really has none."], "caution": "The crystal's structure or ground state is in some doubt; see the notes after the results.", "structure": {"origin_choice": 2, "cell": {"a": 7.34, "c": 4.931}, "sites": [["K", "2a", 0.75, 0.25, 0], ["Os", "2c", 0.25, 0.25, 0.3884], ["F", "8i", 0.25, 0.0303, 0.5896], ["F", "8j", 0.0955, 0.0955, 0.1787]], "relaxed_in": "r²SCAN", "starting_structure": "a guess, made by putting other elements into another crystal's structure, and relaxing or resizing it with learned potentials"}, "values": {"filled_shells": {"K 3p": {"electrons_per_atom": 6.0, "centre_eV": -10.03, "lower_mark_eV": -10.1, "upper_mark_eV": -10.0}, "Os 5d": {"electrons_per_atom": 4.4, "centre_eV": -6.26, "lower_mark_eV": -6.7, "upper_mark_eV": -2.2}, "F 2p": {"electrons_per_atom": 5.4, "centre_eV": -2.89, "lower_mark_eV": -6.2, "upper_mark_eV": -1.1}}, "shares_within_0.3_eV_of_the_valence_band_top_percent": {"F 2p": 52, "Os 5d": 46, "the rest": 2}, "shares_within_0.3_eV_of_the_conduction_band_bottom_percent": {"Os 5d": 60, "F 2p": 38, "the rest": 2}, "shares_of_the_highest_filled_state_percent": {"F 2p": 53, "Os 5d": 45, "the rest": 2}, "shares_of_the_lowest_empty_state_percent": {"Os 5d": 60, "F 2p": 37, "the rest": 3}}, "ground_state": {"method": "r²SCAN", "program": "our DFT code", "energy_above_hull_meV_per_atom": 0, "magnetic_order": "antiferromagnetic"}, "notes_on_the_results": {"notes": ["The highest energy at which K 3p holds most of the states is −9.97 eV, and the next band begins 3.15 eV above that.", "The remaining notes are on the crystal's structure and ground state.", "Without a U, the gap in r²SCAN of a compound with moments on an open d shell can be several times too narrow."]}, "run_times": {"this_property": ["Our DFT code, r²SCAN single point with density of states (40 atoms, 48 k-points, 384-point k-mesh for the density of states, spin-polarised): 38 s on 16 vCPUs (AMD EPYC)."]}}